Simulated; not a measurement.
{"subject": "Diffusion of C as an interstitial along the coincidence interface of C54 TiSi2(001) with Si-terminated 3C-SiC(111)", "series": ["Interstitials diffusing along the coincidence interface of C54 TiSi2(001) with Si-terminated 3C-SiC(111), in which the moving element changes", "Diffusion of C as an interstitial along interfaces of TiSi2 (C54), in which the liner or cap changes"], "method": "Plane-wave PAW r²SCAN, at a cutoff of 390 eV, with no spin–orbit coupling, zero-point energy, tunnelling or entropy. The periodic cell has 119 sites and one defect, 8.2 Å from its images. Its size is fixed, as are the atoms at its second interface, 14.9 Å away through the TiSi2 and 10.3 Å on the other side. The perfect crystal's cell has 96 sites, and meshes that are about as dense. A learned potential proposed the defect's forms and the hops between them, some of several atoms at once, from 4.5 Å into the TiSi2, where heights are negative, to 1.0 Å beyond the interface. The guest wasn't tried on the sites of the SiC or inside that, where it may lie lower. An optimiser of ours then relaxed on r²SCAN's forces the forms that might be lowest, and the forms and saddles of the lowest routes, aiming at 0.03 eV/Å, on 6 k-points and with a Gaussian smearing of 0.25 eV. Those runs had no spin. For some lesser hop it found only a path that stays under the route's top, and no saddle. Hops in which atoms pass from site to site in a ring round the cell, or that take an antisite about half its width from the rest of the defect, were left out. Each relaxed hop was traced from end to end, in steps that move no atom by more than about 1 Å, so a short one may have no points but its ends and its top. No frequencies were calculated. Each energy is a single point on 39 k-points, with a search for lower electronic states, extrapolated from a smearing of 0.15 eV. There the program solves a few k-points and interpolates to the rest, and the search's trials take a coarser mesh. The other methods are such single points on r²SCAN's deciding structures, on 39 k-points, scaled to their own volume of TiSi2: PBEsol (390 eV, lengths × 0.996) and RPBE (390 eV, lengths × 1.0114). Lengths, charges and moments are r²SCAN's. A route is a chain of hops that carries C on without end, at least partly along the named direction, and its migration barrier is its highest point over that defect's lowest form. Each migration barrier counts from the lowest state in its own cell, so where the interface binds the mover it can have a higher one than the crystal and still carry more.", "known_errors": "In random cases without a gap, a second search, twice as hard and on another potential, changed the easiest direction's value by 0.03 eV on average (2% of the mean value), and by over 0.1 eV in 4 of 32, and the other direction's by 0.02 eV on average (1% of the mean value), and by over 0.1 eV in 3 of 32. In tests, mostly of metals' grain boundaries, a new search in a cell of about twice the area changed the easiest direction's value by 0.15 eV on average (8% of the mean value), and by over 0.1 eV in 7 of 12, and the other direction's by 0.13 eV on average (6% of the mean value), and by over 0.1 eV in 3 of 11. One ordered boundary or interface at 0 K isn't a real one, which is more disordered and has many routes.", "lab_check": "This sort missed its lab check, of activation energies along wires' interfaces. Differences between liners or caps were off by 0.39 eV, or 128% of their measured size. Real liners and caps are often amorphous, and ours are crystals.", "clean_interface": {"method": "r²SCAN", "surface_cells_of_wire_and_partner": [3, 7], "angle_between_their_shortest_lattice_vectors_deg": 10.7, "wire_strain_percent": 0, "partner_principal_strains_percent": [1.6, 1.0], "wire_thickness_A": 14.9, "partner_thickness_A": 10.3, "wire_atoms_in_a_full_layer": 9, "wire_atoms_added_at_the_interface": 0, "wires_outer_layers": [{"atoms": 9, "spacing_from_the_partners_first_layer_A": 2.26}], "pairs_across_the_interface": {"Si-C": {"shortest_A": 3.11}, "Si-Si": {"shortest_A": 2.36, "within_2.66_A": {"pairs_per_nm2": 10.2, "mean_A": 2.51}}, "Ti-C": {"shortest_A": 2.49, "within_2.83_A": {"pairs_per_nm2": 3.4, "mean_A": 2.57}}, "Ti-Si": {"shortest_A": 2.61, "within_3.25_A": {"pairs_per_nm2": 15.3, "mean_A": 2.81}}}, "work_of_separation_J_m2": 2.83, "parted_face": "The faces keep the interface's own arrangement or number of atoms, so they aren't both perfect.", "work_of_adhesion_against_a_perfect_face_J_m2": 2.8, "work_of_parting_one_layer_within_the_wire_J_m2": 2.85, "found_by": "learned potentials' searches over translations and the number of the wire's formula units, with the lowest forms relaxed in r²SCAN. The orientation and termination were chosen, and the interface was kept sharp.", "antisites": "The clean interface already has Ti on a site of the crystal's Si (0.8 Å from the plane) and Si on a site of the crystal's Ti (1.4 Å from the plane). Sites here are named by their atoms in the clean cell. So a guest or vacancy in such an atom's place is really on the other sublattice, and its binding includes that antisite's removal, while the other element in its place restores the crystal's order."}, "in_the_perfect_crystal": [{"defect": "C as an interstitial", "searched": {"PET-MAD": {"starts": 45, "forms": 7, "paths": 231}, "r²SCAN": {"forms": 3, "paths": 7, "further_tops_looked_at": 30}}, "forms": [{"form": "A", "C": {"neighbours_A": {"Si": [1.91, 1.91, 2.01, 2.01]}, "next_atom_beyond_those_A": 2.51, "Voronoi_volume_A3": 8.9, "Bader_charge_e": -2.71}, "over_the_lowest_form_eV": {"r²SCAN": 0.0}}, {"form": "B", "C": {"neighbours_A": {"Si": [1.85, 1.99, 2.02], "Ti": [1.92]}, "next_atom_beyond_those_A": 2.43, "Voronoi_volume_A3": 9.4, "Bader_charge_e": -2.38}, "over_the_lowest_form_eV": {"r²SCAN": 0.9}}], "main_hops": [{"hop": 1, "between_forms": ["B", "B"], "atoms_that_move_A": [["C", 1.33]], "C_at_the_top": {"neighbours_A": {"Si": [1.79, 2.2, 2.33], "Ti": [1.89, 2.34, 2.35]}, "next_atom_beyond_those_A": 2.77, "Voronoi_volume_A3": 9.6, "Bader_charge_e": -1.97}, "top_over_its_two_ends_eV": {"r²SCAN": [0.04, 0.04]}, "top_over_the_lowest_form_eV": {"r²SCAN": 0.93}}, {"hop": 2, "between_forms": ["A", "B"], "atoms_that_move_A": [["C", 1.19]], "C_at_the_top": {"neighbours_A": {"Si": [1.89, 1.89, 2.0], "Ti": [2.0]}, "next_atom_beyond_those_A": 2.35, "Voronoi_volume_A3": 9.4, "Bader_charge_e": -2.46}, "top_over_its_two_ends_eV": {"r²SCAN": [0.98, 0.08]}, "top_over_the_lowest_form_eV": {"r²SCAN": 0.98}}], "lowest_route_in_any_direction": {"hops_in_a_repeat": 6, "repeat_A": 4.78, "highest_hop": 2, "migration_barrier_eV": {"r²SCAN": 0.98, "PBEsol": 0.94, "RPBE": 0.84}}}], "at_the_interface": [{"defect": "C as an interstitial", "searched": {"PET-MAD": {"starts": 224, "forms": 78, "paths": 641}, "r²SCAN": {"forms": 10, "paths": 7, "further_tops_looked_at": 12}}, "forms": [{"form": "A", "C": {"height_A": -0.44, "neighbours_A": {"Si": [1.76, 1.81, 1.83], "Ti": [2.1]}, "next_atom_beyond_those_A": 2.84, "Voronoi_volume_A3": 10.4, "Bader_charge_e": -2.69}, "over_the_lowest_form_eV": {"r²SCAN": 0.0}}, {"form": "B", "C": {"height_A": -0.53, "neighbours_A": {"Si": [1.81, 1.89, 1.9, 2.02]}, "next_atom_beyond_those_A": 2.4, "Voronoi_volume_A3": 9.8, "Bader_charge_e": -2.81}, "over_the_lowest_form_eV": {"r²SCAN": 0.03}}, {"form": "C", "C": {"height_A": -0.59, "neighbours_A": {"Si": [1.81, 1.87, 1.88], "Ti": [2.18]}, "next_atom_beyond_those_A": 2.62, "Voronoi_volume_A3": 10.2, "Bader_charge_e": -2.69}, "over_the_lowest_form_eV": {"r²SCAN": 0.91}}, {"form": "D", "C": {"height_A": -2.35, "neighbours_A": {"Si": [1.87, 1.92, 1.95]}, "next_atom_beyond_those_A": 2.16, "Voronoi_volume_A3": 9.2, "Bader_charge_e": -2.61}, "over_the_lowest_form_eV": {"r²SCAN": 0.95}}, {"form": "E", "C": {"height_A": -1.68, "neighbours_A": {"Si": [1.84, 1.93, 1.93, 1.97]}, "next_atom_beyond_those_A": 2.38, "Voronoi_volume_A3": 9.8, "Bader_charge_e": -2.75}, "over_the_lowest_form_eV": {"r²SCAN": 1.11}}, {"form": "F", "C": {"height_A": -0.46, "neighbours_A": {"Si": [1.81, 1.86]}, "next_atom_beyond_those_A": 2.21, "Voronoi_volume_A3": 10.5, "Bader_charge_e": -2.42}, "atoms_between_sites": ["C", "Si", "Si"], "host_atoms_well_off_their_sites": 2, "over_the_lowest_form_eV": {"r²SCAN": 1.28}}, {"form": "G", "C": {"height_A": -1.99, "neighbours_A": {"Si": [1.9, 1.94, 2.28], "Ti": [2.03, 2.03, 2.07]}, "next_atom_beyond_those_A": 2.89, "Voronoi_volume_A3": 8.5, "Bader_charge_e": -2.46}, "over_the_lowest_form_eV": {"r²SCAN": 1.71}}, {"form": "H", "C": {"height_A": -1.8, "neighbours_A": {"Si": [1.96, 1.96], "Ti": [1.96]}, "next_atom_beyond_those_A": 2.3, "Voronoi_volume_A3": 9.9, "Bader_charge_e": -2.18}, "over_the_lowest_form_eV": {"r²SCAN": 1.73}}], "main_hops": [{"hop": 1, "between_forms": ["D", "G"], "atoms_that_move_A": [["C", 2.55]], "C_at_the_top": {"height_A": -1.98, "neighbours_A": {"Si": [1.94, 2.06, 2.08], "Ti": [2.0, 2.1, 2.22]}, "next_atom_beyond_those_A": 3.03, "Voronoi_volume_A3": 9.0, "Bader_charge_e": -2.42}, "top_over_its_two_ends_eV": {"r²SCAN": [0.78, 0.02]}, "top_over_the_lowest_form_eV": {"r²SCAN": 1.73}}, {"hop": 2, "between_forms": ["E", "C"], "atoms_that_move_A": [["C", 2.34]], "C_at_the_top": {"height_A": -1.61, "neighbours_A": {"Si": [1.81, 1.84, 2.3, 2.31], "Ti": [2.03]}, "next_atom_beyond_those_A": 2.88, "Voronoi_volume_A3": 10.5, "Bader_charge_e": -2.25}, "top_over_its_two_ends_eV": {"r²SCAN": [0.74, 0.93]}, "top_over_the_lowest_form_eV": {"r²SCAN": 1.84}}, {"hop": 3, "between_forms": ["B", "C"], "atoms_that_move_A": [["C", 2.53]], "C_at_the_top": {"height_A": -0.68, "neighbours_A": {"Si": [1.86, 1.87, 1.98]}, "next_atom_beyond_those_A": 2.46, "Voronoi_volume_A3": 10.8, "Bader_charge_e": -2.36}, "top_over_its_two_ends_eV": {"r²SCAN": [1.87, 0.99]}, "top_over_the_lowest_form_eV": {"r²SCAN": 1.91}}, {"hop": 4, "between_forms": ["H", "F"], "atoms_that_move_A": [["C", 1.74], ["Si", 0.81]], "C_at_the_top": {"height_A": -0.76, "neighbours_A": {"Si": [1.8], "Ti": [1.98]}, "next_atom_beyond_those_A": 2.2, "Voronoi_volume_A3": 10.6, "Bader_charge_e": -1.98}, "top_over_its_two_ends_eV": {"r²SCAN": [0.25, 0.7]}, "top_over_the_lowest_form_eV": {"r²SCAN": 1.98}}], "lowest_route_along_[110]": {"hops_in_a_repeat": 8, "repeat_A": {"[110]": 7.12, "the normal to [110]": 4.13}, "highest_hop": 4, "migration_barrier_eV": {"r²SCAN": 1.98, "PBEsol": 1.83, "RPBE": 1.79}}, "lowest_route_along_the_normal_to_[110]": {"hops_in_a_repeat": 8, "repeat_A": {"[110]": 7.12, "the normal to [110]": 4.13}, "highest_hop": 4, "migration_barrier_eV": {"r²SCAN": 1.98, "PBEsol": 1.83, "RPBE": 1.79}}}], "result": {"in the perfect crystal": {"migration_barrier_eV": {"r²SCAN": 0.98, "PBEsol": 0.94, "RPBE": 0.84}}, "along [110]": {"migration_barrier_eV": {"r²SCAN": 1.98, "PBEsol": 1.83, "RPBE": 1.79}}, "along the normal to [110]": {"migration_barrier_eV": {"r²SCAN": 1.98, "PBEsol": 1.83, "RPBE": 1.79}}, "segregation_energy_eV_negative_if_bound": {"r²SCAN": -1.9, "PBEsol": -1.5, "RPBE": -1.79}, "easiest_top_over_the_lowest_state_in_the_perfect_crystal_eV": {"r²SCAN": 0.08, "PBEsol": 0.33, "RPBE": 0.0}, "easiest_direction_less_the_perfect_crystal_eV": {"r²SCAN": 1.0, "PBEsol": 0.89, "RPBE": 0.95}, "agreement": "The methods agree on the sign. In r²SCAN, PBEsol and RPBE the migration barrier is higher along the interface. They span 0.11 eV, or 11% of the largest.", "with_the_segregation_energy_counted": {"about": "That difference plus the segregation energy is the change in the activation energy of the flux that this defect carries, while it's dilute and in equilibrium with the perfect crystal. A strongly bound one soon fills its sites, and then gains less. Another defect may carry more.", "easiest_direction_less_the_perfect_crystal_eV": {"r²SCAN": -0.89, "PBEsol": -0.61, "RPBE": -0.84}, "agreement": "The methods agree on the sign. In r²SCAN, PBEsol and RPBE that flux has a lower activation energy along the interface. They span 0.28 eV, or 31% of the largest."}, "log10_rates": {"about": "The common logarithm of (kT/h) exp(−E/kT), per second, with that migration barrier as E. The prefactor is assumed, and entropies and correlation are left out, so it may be off by a few powers of ten. It's for a defect that is already there.", "at_100_C": {"easiest direction": {"r²SCAN": -13.9, "PBEsol": -11.8, "RPBE": -11.3, "spread": 2.6}, "perfect crystal": {"r²SCAN": -0.3, "PBEsol": 0.2, "RPBE": 1.5, "spread": 1.8}}, "at_400_C": {"easiest direction": {"r²SCAN": -1.7, "PBEsol": -0.6, "RPBE": -0.3, "spread": 1.4}, "perfect crystal": {"r²SCAN": 5.8, "PBEsol": 6.1, "RPBE": 6.9, "spread": 1.1}}}}, "structures": {"of": "C as an interstitial, at the interface, relaxed in r²SCAN", "cell_A": [[7.1153, 4.1324, 0.0], [-7.1577, 4.1324, 0.0], [-0.29, -1.2874, 25.1803]], "interface_at_z_A": 12.59, "symbols": "Ti Si Si Ti Si Si Ti Si Si Si Si Si Si Si Si Si C C C C C C C Ti Si Si Ti Si Si Ti Si Si Ti Si Si Ti Si Si Ti Si Si Ti Si Si Ti Si Si Ti Si Si Ti Si Si Ti Si Si Ti Si Si Ti Si Si Ti Si Si Ti Si Si Si Si Ti Si Ti Si Si Si Si Si Si Si Si C C C C C C C Si Si Si Si Si Si Si C C C C C C C Si Si Si Si Si Si Si C C C C C C C Si Si Ti C", "lowest_form_A": [[0.91, 5.34, 23.76], [0.93, 2.02, 23.76], [2.78, 3.62, 23.83], [-1.34, 1.06, 23.67], [5.71, 2.69, 23.83], [1.05, -0.41, 23.82], [3.35, 1.14, 23.97], [-3.17, 2.8, 23.84], [-1.38, 4.42, 23.72], [-0.02, -0.04, 21.26], [-4.13, 3.52, 21.3], [2.01, 2.32, 21.26], [-1.06, 2.91, 21.24], [-2.12, 5.86, 21.26], [4.02, 4.67, 21.3], [0.96, 5.28, 21.22], [0.28, 1.77, 21.86], [3.36, 1.15, 21.79], [2.33, 4.12, 21.94], [-0.73, 4.65, 21.86], [5.43, 3.49, 21.93], [-2.76, 2.28, 21.94], [-5.85, 2.92, 21.94], [0.06, 4.52, 0.6], [2.39, 3.1, 0.87], [2.48, 5.99, 0.74], [4.74, 4.54, 0.71], [0.01, 7.26, 0.77], [0.11, 1.78, 0.75], [-4.61, 4.49, 0.73], [-2.32, 3.02, 0.72], [-2.27, 5.95, 0.87], [2.4, 4.56, 2.88], [2.44, 1.76, 2.89], [4.77, 3.18, 2.88], [0.06, 0.4, 2.88], [0.06, 5.9, 2.83], [-4.78, 3.15, 2.88], [-2.35, 4.5, 2.87], [-2.28, 1.77, 2.87], [-0.0, 3.15, 2.82], [1.22, 2.49, 4.98], [-3.56, 5.24, 5.0], [3.62, 3.88, 4.99], [-1.16, 6.62, 4.96], [1.18, 5.24, 5.01], [-5.87, 3.88, 5.01], [-3.52, 2.51, 4.98], [-1.16, 1.1, 4.96], [-1.11, 3.92, 4.96], [3.59, 2.51, 7.12], [-3.54, 3.92, 7.12], [-1.26, 5.26, 7.1], [1.14, 6.64, 7.18], [1.22, 3.87, 7.11], [3.53, 5.26, 7.06], [-1.17, 2.52, 7.02], [5.99, 3.92, 7.06], [1.18, 1.1, 7.12], [-4.75, 4.56, 9.33], [-2.37, 3.14, 9.15], [-2.36, 6.04, 9.28], [0.02, 4.63, 9.19], [2.38, 3.17, 9.27], [2.46, 5.96, 9.24], [4.73, 4.58, 9.14], [-0.15, 7.47, 9.33], [-0.02, 1.79, 9.15], [-4.4, 3.03, 11.46], [-2.31, 1.69, 11.28], [2.52, 4.51, 11.46], [2.95, 2.0, 11.39], [5.43, 3.18, 11.66], [0.3, 5.77, 11.51], [-4.08, 3.44, 13.8], [-1.03, 2.85, 13.91], [-2.06, 5.72, 13.74], [2.08, 2.23, 13.71], [0.96, 5.24, 13.79], [0.09, -0.08, 13.75], [4.08, 4.68, 13.72], [-3.75, 5.21, 14.43], [-0.69, 4.62, 14.46], [5.45, 3.44, 14.25], [2.37, 4.04, 14.3], [-5.78, 2.86, 14.43], [0.37, 1.68, 14.4], [-2.73, 2.26, 14.46], [-2.74, 2.28, 16.31], [0.35, 1.68, 16.28], [-0.71, 4.65, 16.31], [-3.76, 5.23, 16.29], [2.36, 4.06, 16.24], [-5.79, 2.87, 16.3], [5.43, 3.46, 16.21], [-2.41, 4.05, 16.91], [0.66, 3.46, 16.88], [-0.38, 6.43, 16.89], [3.73, 2.89, 16.85], [-4.44, 1.68, 16.9], [1.7, 0.51, 16.92], [-1.36, 1.09, 16.87], [-1.38, 1.11, 18.76], [1.69, 0.53, 18.79], [0.65, 3.47, 18.76], [-2.43, 4.07, 18.78], [3.71, 2.9, 18.76], [-4.44, 1.7, 18.78], [-0.4, 6.45, 18.76], [-1.07, 2.88, 19.36], [2.01, 2.32, 19.37], [0.97, 5.26, 19.37], [-2.08, 5.85, 19.37], [4.04, 4.65, 19.4], [-4.12, 3.46, 19.4], [-0.01, -0.05, 19.38], [0.29, 3.12, 11.15], [0.72, 0.19, 11.38], [-2.17, 4.48, 11.26], [-1.2, 2.85, 12.15]], "top_of_the_easiest_route_A": [[0.91, 5.34, 23.76], [0.93, 2.02, 23.76], [2.78, 3.62, 23.83], [-1.34, 1.06, 23.67], [5.71, 2.69, 23.83], [1.05, -0.41, 23.82], [3.35, 1.14, 23.97], [-3.17, 2.8, 23.84], [-1.38, 4.42, 23.72], [-0.02, -0.04, 21.26], [-4.13, 3.52, 21.3], [2.01, 2.32, 21.26], [-1.06, 2.91, 21.24], [-2.12, 5.86, 21.26], [4.02, 4.67, 21.3], [0.96, 5.28, 21.22], [0.28, 1.77, 21.86], [3.36, 1.15, 21.79], [2.33, 4.12, 21.94], [-0.73, 4.65, 21.86], [5.43, 3.49, 21.93], [-2.76, 2.28, 21.94], [-5.85, 2.92, 21.94], [0.03, 4.49, 0.6], [2.36, 3.08, 0.87], [2.45, 5.97, 0.74], [4.72, 4.52, 0.71], [-0.02, 7.24, 0.78], [0.09, 1.76, 0.76], [-4.63, 4.47, 0.73], [-2.35, 3.0, 0.72], [-2.3, 5.93, 0.88], [2.33, 4.54, 2.89], [2.37, 1.73, 2.89], [4.71, 3.15, 2.89], [-0.01, 0.37, 2.88], [-0.01, 5.88, 2.84], [-4.84, 3.12, 2.88], [-2.41, 4.47, 2.88], [-2.35, 1.74, 2.88], [-0.07, 3.12, 2.83], [1.14, 2.46, 4.98], [-3.65, 5.19, 4.99], [3.53, 3.84, 4.99], [-1.25, 6.57, 4.98], [1.1, 5.2, 5.02], [-5.96, 3.84, 5.02], [-3.61, 2.46, 4.98], [-1.24, 1.06, 4.98], [-1.19, 3.86, 4.99], [3.47, 2.46, 7.09], [-3.65, 3.86, 7.12], [-1.36, 5.2, 7.14], [1.02, 6.6, 7.19], [1.08, 3.84, 7.12], [3.41, 5.22, 7.06], [-1.29, 2.47, 7.07], [5.86, 3.87, 7.06], [1.05, 1.07, 7.11], [-4.93, 4.42, 9.29], [-2.54, 3.07, 9.2], [-2.47, 5.96, 9.23], [-0.15, 4.49, 9.28], [2.18, 3.08, 9.18], [2.31, 5.82, 9.24], [4.58, 4.5, 9.12], [-0.29, 7.46, 9.33], [-0.17, 1.73, 9.2], [-4.41, 2.84, 11.45], [-2.34, 1.59, 11.26], [2.5, 4.33, 11.43], [1.94, 1.83, 11.3], [5.36, 3.22, 11.73], [0.1, 5.54, 11.57], [-4.03, 3.47, 13.76], [-0.92, 2.92, 13.78], [-2.02, 5.73, 13.78], [2.14, 2.25, 13.77], [1.0, 5.27, 13.8], [0.12, -0.06, 13.78], [4.13, 4.71, 13.7], [-3.72, 5.22, 14.45], [-0.64, 4.64, 14.49], [5.48, 3.45, 14.27], [2.41, 4.07, 14.3], [-5.73, 2.88, 14.43], [0.41, 1.7, 14.4], [-2.64, 2.31, 14.37], [-2.69, 2.3, 16.26], [0.37, 1.7, 16.28], [-0.68, 4.66, 16.32], [-3.74, 5.24, 16.3], [2.39, 4.07, 16.24], [-5.76, 2.88, 16.29], [5.45, 3.47, 16.22], [-2.38, 4.06, 16.91], [0.7, 3.48, 16.89], [-0.35, 6.44, 16.89], [3.75, 2.9, 16.86], [-4.39, 1.7, 16.88], [1.72, 0.52, 16.91], [-1.34, 1.1, 16.86], [-1.37, 1.12, 18.76], [1.7, 0.54, 18.79], [0.66, 3.48, 18.76], [-2.41, 4.07, 18.78], [3.73, 2.9, 18.76], [-4.41, 1.71, 18.77], [-0.38, 6.45, 18.76], [-1.05, 2.89, 19.36], [2.02, 2.33, 19.37], [0.99, 5.26, 19.36], [-2.07, 5.86, 19.37], [4.06, 4.66, 19.4], [-4.11, 3.46, 19.4], [-0.0, -0.04, 19.38], [-0.31, 3.03, 11.46], [0.69, -0.2, 11.47], [-2.58, 4.64, 11.33], [3.57, 2.39, 11.83]]}, "run_times": ["search for forms and paths on the learned potential PET-MAD (120 atoms): 3,786 s on 16 vCPUs (AMD EPYC).", "r²SCAN relaxations of forms, paths and saddles in the DFT code, 40 runs (97 to 120 atoms): 59 to 1,465 s each on 8 vCPUs (AMD EPYC, Intel Xeon).", "search for forms and paths on the learned potential PET-MAD, 22 runs (97 to 120 atoms): 4 to 1,673 s each on 8 vCPUs (AMD EPYC, Intel Xeon).", "r²SCAN single point, with a search for lower electronic states, in the DFT code, 18 runs (96 to 120 atoms): 252 to 1,266 s each on 8 vCPUs (AMD EPYC, AMD EPYC 9755, Intel Xeon).", "PBEsol stresses of the perfect crystal, for its lattice, in the DFT code (6 atoms): 76 s on 16 vCPUs (AMD EPYC).", "PBEsol single point, with a search for lower electronic states, in the DFT code, 8 runs (96 to 120 atoms): 179 to 397 s each on 8 vCPUs (AMD EPYC).", "RPBE stresses of the perfect crystal, for its lattice, in the DFT code (6 atoms): 59 s on 16 vCPUs (AMD EPYC).", "RPBE single point, with a search for lower electronic states, in the DFT code, 8 runs (96 to 120 atoms): 163 to 427 s each on 8 vCPUs (AMD EPYC, Intel Xeon)."]}